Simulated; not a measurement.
{"formula": "Sc2Ru3Al", "space_group": "P6_3/mmc", "property": "Bader charges", "method": {"name": "r²SCAN, with Bader's analysis of the density", "program": "our DFT code", "known_error": "In our tests on over 100 crystals, our DFT code's and VASP's mean charges of an element differed by 0.01 e in the median, and by about 0.3 e at most, in perchlorates, where our DFT code's match a calculation with all the electrons."}, "notes": ["A Bader charge is not an oxidation state: in a salt it's usually smaller, and in an alloy it also counts how the atoms share the space.", "Our own script averages the atoms' charges, and gives any maximum of the density on a bond between two like atoms of a non-metal or metalloid to those atoms.", "Electrons between the atoms, as in an electride, count as an atom's unless the density has a maximum there.", "The remaining notes are on the crystal's structure and ground state.", "r²SCAN can give a metal moments that are too large, or that the real one lacks, and can choose the wrong order."], "caution": "The crystal's structure or ground state is in some doubt; see the notes after the results.", "structure": {"cell": {"a": 5.275, "c": 8.156}, "sites": [["Sc", "4f", "1/3", "2/3", 0.0658], ["Ru", "6h", 0.8281, 0.6562, 0.25], ["Al", "2a", 0, 0, 0]], "relaxed_in": "r²SCAN", "starting_structure": "a guess, made by putting other elements into a known structure and scaling its cell"}, "values": {"mean_charges_e": {"Sc": 1.54, "Ru": -1.53, "Al": 1.5}, "mean_basin_volumes_Å3": {"Sc": 11.1, "Ru": 22.7, "Al": 8.2}}, "ground_state": {"method": "r²SCAN", "program": "our DFT code", "energy_above_hull_meV_per_atom": 77, "magnetic_order": "ferromagnetic"}, "notes_on_the_results": {"notes": ["The remaining notes are on the crystal's structure and ground state.", "The ground state leaves out spin–orbit coupling, which is strong on Ru, and can change or remove the moments, and with them the order and any gap."]}, "run_times": {"this_property": ["Our DFT code, r²SCAN single point with Bader charges (12 atoms, 600 k-points, spin-polarised): 45 s on 16 vCPUs (Intel Xeon)."]}}